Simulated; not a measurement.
{"formula": "Y5As4S", "space_group": "I4/m", "property": "Bader charges", "method": {"name": "r²SCAN, with Bader's analysis of the density", "program": "our DFT code", "known_error": "In our tests on over 100 crystals, our DFT code's and VASP's mean charges of an element differed by 0.01 e in the median, and by about 0.3 e at most, in perchlorates, where our DFT code's match a calculation with all the electrons."}, "notes": ["A Bader charge is not an oxidation state: in a salt it's usually smaller, and in an alloy it also counts how the atoms share the space.", "Our own script averages the atoms' charges, and gives any maximum of the density on a bond between two like atoms of a non-metal or metalloid to those atoms.", "Electrons between the atoms, as in an electride, count as an atom's unless the density has a maximum there."], "structure": {"cell": {"a": 9.122, "c": 5.767}, "sites": [["Y", "2a", 0, 0, 0], ["Y", "8h", 0.1994, 0.3995, 0], ["As", "8h", 0.0996, 0.7013, 0], ["S", "2b", 0, 0, 0.5]], "relaxed_in": "r²SCAN", "starting_structure": "a guess, made by putting other elements into another crystal's structure, and relaxing or resizing it with learned potentials"}, "values": {"mean_charges_e": {"Y": 1.82, "As": -1.89, "S": -1.55}, "mean_basin_volumes_Å3": {"Y": 15.5, "As": 33.3, "S": 29.2}}, "ground_state": {"method": "r²SCAN", "program": "our DFT code", "energy_above_hull_meV_per_atom": 0, "magnetic_order": "none"}, "run_times": {"this_property": ["Our DFT code, r²SCAN single point with Bader charges (10 atoms, 360 k-points): 24 s on 4 vCPUs (AMD EPYC)."]}}